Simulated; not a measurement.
{"formula": "Mg4As3", "space_group": "I-43d", "property": "Bader charges", "method": {"name": "r²SCAN, with Bader's analysis of the density", "program": "our DFT code", "known_error": "In our tests on over 100 crystals, our DFT code's and VASP's mean charges of an element differed by 0.01 e in the median, and by about 0.3 e at most, in perchlorates, where our DFT code's match a calculation with all the electrons."}, "notes": ["A Bader charge is not an oxidation state: in a salt it's usually smaller, and in an alloy it also counts how the atoms share the space.", "Our own script averages the atoms' charges, and gives any maximum of the density on a bond between two like atoms of a non-metal or metalloid to those atoms.", "Electrons between the atoms, as in an electride, count as an atom's unless the density has a maximum there."], "structure": {"cell": {"a": 8.154}, "sites": [["Mg", "16c", 0.0766, 0.0766, 0.0766], ["As", "12a", 0.375, 0, 0.25]], "relaxed_in": "r²SCAN", "starting_structure": "a guess, made by putting other elements into another crystal's structure, and relaxing or resizing it with learned potentials"}, "values": {"mean_charges_e": {"Mg": 1.62, "As": -2.17}, "mean_basin_volumes_Å3": {"Mg": 6.3, "As": 36.8}}, "ground_state": {"method": "r²SCAN", "program": "our DFT code", "energy_above_hull_meV_per_atom": 176, "magnetic_order": "none"}, "run_times": {"this_property": ["Our DFT code, r²SCAN single point with Bader charges (14 atoms, 7×7×7 k-mesh): 20 s on 4 vCPUs (AMD EPYC)."]}}